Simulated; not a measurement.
{"property": "how strain changes a point defect's energies", "host": "monoclinic HfO2", "formula": "HfO2", "defect": "Mo on a site of Hf", "symbol": "Mo_Hf", "method": "Plane-wave PAW DFT, in a supercell of 144 sites with one k-point away from Γ, Gaussian smearing of 0.01 eV and no symmetry, at 0 K and without vibrations, dispersion or spin–orbit coupling. Each charge starts from its own lowest site, structure and spin, which a search of many sites, rebonded shapes and random moves had found in r²SCAN and HSE06, without strain. HSE06 relaxed the atoms to 0.005 eV/Å without strain, and to 0.01 at each strain of the series. DD-r²SCAN and r²SCAN each moved the atoms again, without strain. Each method has its own lattice and elastic constants, and its cutoff's middle is 510 eV in HSE06, 570 eV in DD-r²SCAN and 570 eV in r²SCAN. DD-r²SCAN is a dielectric-dependent global hybrid on r²SCAN, whose 22.0% of exact exchange is the inverse of r²SCAN's optical permittivity. Each relaxed cell was searched for lower electronic states, with an open shell's net spin held. A strained one starts from the unstrained structure and magnetic order, so another form may come lower under strain. Dipoles come from the stress less the perfect supercell's, averaged over the defect's own symmetry. Charged formation energies have Kumagai and Oba's correction, with r²SCAN's static permittivity and its slope in the strain. Their dipoles take the band edge's own slope, in place of the program's estimated offset.", "known_error": "Against measurements, and as a share of their mean size, HSE06 missed the volumes of 12 dopants in Si, Ge, GaAs and diamond by 20% on average, the pressure shifts of 16 levels in Si, Ge, GaAs and InP by 19%, and the traceless dipoles of 6 defects in Si and diamond by 26%, with every clear sign right. Most of those levels' shifts are largely the band's own. No other host was checked, and so no oxide or nitride.", "definitions": "Strain and stress are positive in tension. The conventional cell's a lies along x and its b in the plane of x and y, and tensors are listed as xx, yy, zz, yz, xz and xy. The elastic dipole is minus the formation energy's slope in the strain, with the atoms' chemical potentials fixed. The relaxation volume is that energy's slope in the pressure, where 1 Å³ is 6.24 meV/GPa. It's the crystal's change of volume at a fixed number of sites. An atom's listed neighbours are only its nearest, and may leave out bonds that are over about a tenth longer. A charged defect's values depend on where its electrons go, and have the Fermi level tied to the valence band's top unless they name the conduction band. Where a strain splits either edge, dipoles and slopes take its mean, while the series takes the highest valence state and the lowest conduction one. Under biaxial strain the crystal is a film on the named plane with a free face, and under uniaxial stress a bar along the named direction with free sides, both by linear elasticity. The values hold only for the printed form and its copies under the host's symmetry. Any form on an unlike site or along an unlike bond wasn't strained, though it can lie close in energy and have slopes of the other sign.", "notes": ["By the search it can also take the charge -4 and +2, at which it wasn't strained.", "All the methods share a supercell and k-point that needn't have the host's symmetry. Where an unpaired electron has nearly equal orbitals to choose from, that can pick one or turn the dipole."], "host_crystal": {"space_group": "P2_1/c", "a_b_c_Å": {"HSE06": [5.127, 5.174, 5.302], "DD-r²SCAN": [5.102, 5.164, 5.274], "r²SCAN": [5.113, 5.182, 5.295]}, "β_in_HSE06_degrees": 99.6, "volume_per_atom_Å3": {"HSE06": 11.56, "DD-r²SCAN": 11.42, "r²SCAN": 11.53}, "bulk_modulus_GPa": {"HSE06": 209, "DD-r²SCAN": 202, "r²SCAN": 195}, "elastic_constants_in_HSE06_GPa": {"C11": 358, "C12": 180, "C13": 107, "C15": 45, "C22": 421, "C23": 174, "C25": -9, "C33": 305, "C35": 2, "C44": 97, "C46": -11, "C55": 101, "C66": 141}, "band_gap_eV": {"HSE06": 5.72, "DD-r²SCAN": 6.59, "r²SCAN": 4.59}, "gap_under_pressure_meV_per_GPa": {"HSE06": 0.4, "DD-r²SCAN": 7.8, "r²SCAN": 5.4}, "dipole_to_add_per_unit_charge_for_the_conduction_band_in_HSE06_eV": [0.9, 1.7, -2.1, 0.0, -2.7, 0.0]}, "states": [{"charge": 1, "net_spin_μB": 1, "structure_in_HSE06": {"point_group_within_0.04_Å": "1", "in_words": "One Mo has 7 O at 1.88 to 2.26 Å, and lies on a site of Hf, which in the perfect crystal has 7 neighbours at a mean 2.15 Å. The largest moments, in μB, are 0.82 on Mo.", "nearest_atoms_Å": ["Mo 0.00 0.00 0.00", "O 1.09 -1.37 -0.70", "O 1.54 1.14 0.26", "O 0.68 -0.59 1.79", "O -1.52 -1.01 0.91", "O -0.62 1.47 -1.34", "O -1.12 -0.96 -1.60", "O -1.11 1.57 1.20"]}, "Bader_charges_and_volumes_in_HSE06": "Mo +2.68 e and 9.5 Å³; the perfect host's Hf +2.77 e and 9.8 Å³; the perfect host's O -1.39 e and 12.5 Å³", "elastic_dipole_eV": {"HSE06": [-9.7, -6.2, -3.4, 0.8, -0.5, 1.5], "DD-r²SCAN": [-10.1, -6.1, -4.0, 0.7, -0.4, 1.6], "r²SCAN": [-8.9, -5.1, -3.2, 0.7, -0.4, 1.5]}, "relaxation_volume_Å3": {"HSE06": -4.8, "DD-r²SCAN": -5.2, "r²SCAN": -4.6}, "relaxation_volume_with_the_Fermi_level_at_the_conduction_band_Å3": {"HSE06": -4.7, "DD-r²SCAN": -4.0, "r²SCAN": -3.7}, "slopes_of_the_formation_energy": {"meV_per_%_of_biaxial_strain": {"(0 0 1)": {"HSE06": 126, "DD-r²SCAN": 123, "r²SCAN": 108}}, "meV_per_%_of_strain_under_uniaxial_stress": {"[1 0 0]": {"HSE06": 67, "DD-r²SCAN": 71, "r²SCAN": 64}}}}, {"charge": 0, "net_spin_μB": 2, "structure_in_HSE06": {"point_group_within_0.04_Å": "1", "in_words": "One Mo has 7 O at 2.01 to 2.19 Å, and lies on a site of Hf, which in the perfect crystal has 7 neighbours at a mean 2.15 Å. The largest moments, in μB, are 1.62 on Mo.", "nearest_atoms_Å": ["Mo 0.00 0.00 0.00", "O 1.68 1.08 0.24", "O 1.20 -1.46 -0.76", "O 0.76 -0.68 1.78", "O -1.55 -1.10 0.94", "O -0.61 1.46 -1.45", "O -1.06 1.53 1.15", "O -1.09 -1.00 -1.61"]}, "Bader_charges_and_volumes_in_HSE06": "Mo +2.37 e and 10.6 Å³", "elastic_dipole_eV": {"HSE06": [-4.0, -4.9, -4.4, -0.7, -1.3, 0.2], "DD-r²SCAN": [-3.6, -4.6, -3.8, -0.6, -1.4, 0.1], "r²SCAN": [-3.2, -4.0, -3.5, -0.6, -1.4, 0.1]}, "relaxation_volume_Å3": {"HSE06": -3.1, "DD-r²SCAN": -2.7, "r²SCAN": -2.5}, "slopes_of_the_formation_energy": {"meV_per_%_of_biaxial_strain": {"(0 0 1)": {"HSE06": 44, "DD-r²SCAN": 42, "r²SCAN": 34}}, "meV_per_%_of_strain_under_uniaxial_stress": {"[1 0 0]": {"HSE06": 10, "DD-r²SCAN": 7, "r²SCAN": 6}}}}, {"charge": -1, "net_spin_μB": 3, "structure_in_HSE06": {"point_group_within_0.04_Å": "1", "in_words": "One Mo has 6 O at 2.02 to 2.24 Å, and lies 0.21 Å from a site of Hf, which in the perfect crystal has 7 neighbours at a mean 2.15 Å. The largest moments, in μB, are 2.43 on Mo.", "nearest_atoms_Å": ["Mo 0.00 0.00 0.00", "O 1.74 -1.02 0.12", "O 0.72 0.79 1.75", "O 1.08 1.56 -0.91", "O -1.17 -1.49 1.04", "O -0.74 -1.35 -1.62", "O -1.68 1.21 0.81"]}, "Bader_charges_and_volumes_in_HSE06": "Mo +1.97 e and 12.2 Å³", "elastic_dipole_eV": {"HSE06": [6.5, -1.1, 1.9, 0.0, 1.1, -2.4], "DD-r²SCAN": [7.8, -0.7, 3.8, -0.1, 0.9, -2.4], "r²SCAN": [7.2, -0.7, 3.2, 0.0, 0.9, -2.4]}, "relaxation_volume_Å3": {"HSE06": 2.4, "DD-r²SCAN": 4.0, "r²SCAN": 3.6}, "relaxation_volume_with_the_Fermi_level_at_the_conduction_band_Å3": {"HSE06": 2.4, "DD-r²SCAN": 2.7, "r²SCAN": 2.8}, "slopes_of_the_formation_energy": {"meV_per_%_of_biaxial_strain": {"(0 0 1)": {"HSE06": -32, "DD-r²SCAN": -32, "r²SCAN": -31}}, "meV_per_%_of_strain_under_uniaxial_stress": {"[1 0 0]": {"HSE06": -61, "DD-r²SCAN": -74, "r²SCAN": -67}}}}], "levels": [{"transition": "(+1/0)", "above_the_valence_band_eV": {"HSE06": 2.6, "DD-r²SCAN": 2.89, "r²SCAN": 2.02}, "growth_of_its_distance_from_the_valence_band_meV_per_GPa": {"HSE06": 10, "DD-r²SCAN": 16, "r²SCAN": 13}, "growth_of_its_distance_from_the_conduction_band_meV_per_GPa": {"HSE06": -10, "DD-r²SCAN": -8, "r²SCAN": -8}}, {"transition": "(0/-1)", "above_the_valence_band_eV": {"HSE06": 3.95, "DD-r²SCAN": 4.33, "r²SCAN": 3.3}, "growth_of_its_distance_from_the_valence_band_meV_per_GPa": {"HSE06": 35, "DD-r²SCAN": 42, "r²SCAN": 38}, "growth_of_its_distance_from_the_conduction_band_meV_per_GPa": {"HSE06": -34, "DD-r²SCAN": -34, "r²SCAN": -33}}], "agreement_of_the_methods": "Each of the defect's volumes and slopes has 3 methods. Of the 15 that aren't close to zero, they agree on every sign, and their range is a median 17% of the largest size. They agree on the order of the charges' volumes.", "series_in_HSE06": {"hydrostatic_pressure": {"volume_change_%": [-1.5, 0.0, 1.5], "pressure_GPa": [3.05, 0.0, -3.16], "band_gap_eV": [5.732, 5.718, 5.723], "charge_+1": {"change_in_formation_energy_meV": [-98, 0, 84], "the_same_at_the_conduction_band_meV": [-84, 0, 89], "mean_distance_from_Mo_to_its_5_nearest_O_Å": [1.988, 1.991, 1.993]}, "charge_0": {"change_in_formation_energy_meV": [-58, 0, 63], "mean_distance_from_Mo_to_its_7_nearest_O_Å": [2.098, 2.107, 2.117]}, "charge_-1": {"change_in_formation_energy_meV": [59, 0, -38], "mean_distance_from_Mo_to_its_6_nearest_O_Å": [2.126, 2.135, 2.144]}, "(+1/0)_above_the_valence_band_eV": [2.636, 2.596, 2.575], "(0/-1)_above_the_valence_band_eV": [4.065, 3.948, 3.847]}, "biaxial_strain_on_(0 0 1)": {"strain_%": [-2.0, -1.0, 0.0, 1.0, 2.0], "stress_GPa": [-8.91, -4.41, 0.0, 4.24, 8.28], "volume_change_per_unit_strain": 1.08, "band_gap_eV": [5.882, 5.782, 5.718, 5.67, 5.63], "rise_of_the_valence_top_beyond_its_mean_slope_meV": [-37, -8, 0, -7, -28], "charge_+1": {"change_in_formation_energy_meV": [-306, -138, 0, 112, 200], "the_same_at_the_conduction_band_meV": [-142, -74, 0, 64, 112], "mean_distance_from_Mo_to_its_5_nearest_O_Å": [1.974, 1.983, 1.991, 1.998, 2.004]}, "charge_0": {"change_in_formation_energy_meV": [-107, -49, 0, 40, 74], "mean_distance_from_Mo_to_its_7_nearest_O_Å": [2.093, 2.099, 2.107, 2.115, 2.123]}, "charge_-1": {"change_in_formation_energy_meV": [82, 35, 0, -30, -56], "mean_distance_from_Mo_to_its_6_nearest_O_Å": [2.112, 2.123, 2.135, 2.146, 2.156]}, "(+1/0)_above_the_valence_band_eV": [2.795, 2.685, 2.596, 2.524, 2.469], "(0/-1)_above_the_valence_band_eV": [4.138, 4.032, 3.948, 3.878, 3.819]}, "uniaxial_stress_along_[1 0 0]": {"strain_%": [-1.0, 0.0, 1.0], "stress_GPa": [-2.48, 0.0, 2.59], "volume_change_per_unit_strain": 0.49, "band_gap_eV": [5.737, 5.718, 5.7], "charge_+1": {"change_in_formation_energy_meV": [-66, 0, 65], "the_same_at_the_conduction_band_meV": [-47, 0, 46], "mean_distance_from_Mo_to_its_5_nearest_O_Å": [1.989, 1.991, 1.992]}, "charge_0": {"change_in_formation_energy_meV": [-9, 0, 10], "mean_distance_from_Mo_to_its_7_nearest_O_Å": [2.105, 2.107, 2.109]}, "charge_-1": {"change_in_formation_energy_meV": [62, 0, -60], "mean_distance_from_Mo_to_its_6_nearest_O_Å": [2.132, 2.135, 2.137]}, "(+1/0)_above_the_valence_band_eV": [2.653, 2.596, 2.541], "(0/-1)_above_the_valence_band_eV": [4.019, 3.948, 3.878]}}, "run_times": ["HSE06 relaxation and search for lower states of the perfect supercell, in the DFT code (144 atoms): 42 s on one H200.", "HSE06 relaxation and search for lower states, in the DFT code, 3 runs (144 atoms): 37 to 46 s each on one H200.", "HSE06 relaxations and searches for lower states under strain of the perfect supercell, in the DFT code, 2 runs (144 atoms): 76 to 92 s each on one H200.", "HSE06 relaxations and searches for lower states under strain of the perfect supercell, in the DFT code (144 atoms): 138 s on one H100.", "HSE06 relaxations and searches for lower states under strain, in the DFT code, 3 runs (144 atoms): 219 to 308 s each on one H200.", "DD-r²SCAN relaxation and search for lower states of the perfect supercell, in the DFT code (144 atoms): 56 s on one H200.", "DD-r²SCAN relaxation and search for lower states, in the DFT code, 3 runs (144 atoms): 47 to 69 s each on one H200.", "r²SCAN relaxation and search for lower states of the perfect supercell, in the DFT code (144 atoms): 178 s on 16 vCPUs (AMD EPYC).", "r²SCAN relaxation and search for lower states, in the DFT code, 3 runs (144 atoms): 208 to 311 s each on 16 vCPUs (AMD EPYC, Intel Xeon)."]}